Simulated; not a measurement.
{"material": "P-1 Mg₂V₂O₇(001) on P3₁21 Te(10-10)", "family": "junctions of semiconductors and insulators", "design": {"substrate": "Te", "film": "Mg2V2O7", "fit": 1}, "method": "One abrupt interface between two stoichiometric slabs in vacuum, at 0 K, with the film strained to the substrate. Indices are on the axes of each space group's standard setting. Each crystal was relaxed beforehand in r²SCAN+rVV10 in VASP. The learned potential PET-MAD ranked its faces and endings, and with D3 chose the arrangement, and but for magnetic metals and some other magnets set the film's thinning and inner displacements and each slab's far face, which DFT holds as they are. r²SCAN+rVV10 in our DFT code (PAW, 480 eV, dipole correction) relaxed up to 6 Å on each side of the interface, and the same atoms of each slab alone, for up to three pairs of endings. The values are those of the pair with the highest work of separation less the cost of its two cuts, which is the potential's less what the bare slabs gain in DFT. Band edges are those of the unstrained bulk crystals in HSE06, plus any spin–orbit shift from r²SCAN in VASP, lined up by the atoms' potentials in each slab's middle, and followed to the interface along any field there.", "check_against_measurements": {"summary": "The valence offsets were compared with published measurements on 103 pairs, whatever face was measured, and the conduction offsets on 40, many of them derived from measured gaps. They were 0.91 and 0.93 eV off (root mean square). Half of the valence offsets were within 0.38 eV, but 19 missed by over 1 eV, and the worst by 3.9 eV. Sorted afterwards, those with a face that is said to be made neutral by a partly filled plane, or with a warning of a field, did no better than predicting no change, and those with a gap of over 6 eV were about 1.2 eV off. The work and the dipole are unchecked. About a fifth of the library was added after this comparison: most of its magnets, ordered alloys and semimetals, every crystal of over 24 atoms, and those with Pr, Nd or a noble gas.", "properties": {"valence offset": {"bar": "missed, with a mean error in a change of 0.92 eV, against a bar of 0.35 and 1.76 for predicting no change", "least_change_taken_as_resolved": "0.95 eV"}, "conduction offset": {"bar": "missed, with a mean error in a change of 0.70 eV, against a bar of 0.35 and 1.42 for predicting no change", "least_change_taken_as_resolved": "0.95 eV"}}}, "warnings": ["Nothing tests how far the two crystals would react in time, or whether this interface could be grown. Other faces, endings or oxygen contents can give very different values."], "substrate": {"formula": "Te", "space_group": "P3_121", "lattice_lengths_A": [4.467, 4.467, 5.95], "face": "(10-10)", "cells_in_the_ending": 1, "outer_planes_before_relaxing": "Te, Te at 1.0 Å, Te at 2.1 Å", "hse06_gap_eV": 0.41, "r2scan_rvv10_gap_without_spin_orbit_coupling_eV": 0.34, "spin_orbit_coupling_included": true, "bare_ionisation_energy_eV": 4.7, "bare_electron_affinity_eV": 4.29}, "film": {"formula": "Mg2V2O7", "space_group": "P-1", "lattice_lengths_A": [4.923, 5.367, 10.513], "face": "(001)", "cells_in_the_ending": 1, "outer_planes_before_relaxing": "O₂, Mg at 0.4 Å, V at 0.9 Å, O₂ at 1.8 Å", "on_the_relaxed_bare_face": "each element's outermost atom lies at a depth of 0.0 Å for O, 0.5 Å for Mg and 0.9 Å for V", "note": "The lattice lengths are the unstrained crystal's, and the bare levels the strained film's.", "hse06_gap_eV": 4.22, "r2scan_rvv10_gap_without_spin_orbit_coupling_eV": 3.02, "spin_orbit_coupling_included": false, "bare_ionisation_energy_eV": 8.21, "bare_electron_affinity_eV": 3.98}, "fit": "4 cells of Mg₂V₂O₇(001) on 4 of Te(10-10), with [210] along [2-42-3], in 106.3 Å² and 248 atoms; the film is strained by +2.2% and −0.5% in the plane and −0.7% along its normal", "values": {"valence_offset_eV": -3.55, "conduction_offset_eV": 0.26, "work_of_separation_J_per_m2": 0.27, "shortest_distance_across_A": 2.81, "interface_dipole_eV": -0.05, "alignment": "straddling (type I), with the lower conduction edge in Te and the higher valence edge in Te"}, "standard_errors": {}, "definitions": {"valence_offset_eV": "The film's valence edge less the substrate's.", "conduction_offset_eV": "The film's conduction edge less the substrate's.", "work_of_separation_J_per_m2": "The energy to part the interface into two relaxed slabs, with the film still strained.", "shortest_distance_across_A": "The shortest distance between an atom of the substrate and one of the film.", "interface_dipole_eV": "How far joining raises the film's levels against the substrate's, from where a common vacuum level puts them."}, "search": ["the learned potential PET-MAD, with D3's dispersion, relaxed 32 placings, and has a work of separation of 0.29 J/m² for this one", "Te ends, before relaxing and in one cell of its face, in Te, Te at 1.0 Å, Te at 2.1 Å", "Mg₂V₂O₇ ends, before relaxing and in one cell of its face, in O₂, Mg at 0.4 Å, V at 0.9 Å, O₂ at 1.8 Å"], "other_endings": [], "bonding": "shortest distance across 2.81 Å (O–Te, the film's atom first); contacts within 1.17 times their covalent radii and 0.7 Å of both atoms' shortest: Mg–Te 0.9 per nm² at 3.03 Å", "structure": {"cell_A": [[8.933, 5.95, 0.0], [-8.933, 5.95, 0.0], [0.0, 0.0, 56.0]], "symbols": "Te Te Te Te Te Te Te Te Te Te Te Te Te Te Te Te Te Te Te Te Te Te Te Te Te Te Te Te Te Te Te Te Te Te Te Te Te Te Te Te Te Te Te Te Te Te Te Te Te Te Te Te Te Te Te Te Te Te Te Te Te Te Te Te Te Te Te Te Te Te Te Te O O Mg V O O O V Mg O O O O Mg V O O O V Mg O O O O Mg V O O O V Mg O O O O Mg V O O O V Mg O O O O Mg V O O O V Mg O O O O Mg V O O O V Mg O O O O Mg V O O O V Mg O O O O Mg V O O O V Mg O O O O Mg V O O O V Mg O O O O Mg V O O O V Mg O O O O Mg V O O O V Mg O O O O Mg V O O O V Mg O O O O Mg V O O O V Mg O O O O Mg V O O O V Mg O O O O Mg V O O O V Mg O O O O Mg V O O O V Mg O O", "substrate_atoms": 72, "positions_from_the_learned_potential_A": [[-1.72, 5.84, 6.54], [-3.4, 7.85, 7.45], [-1.65, 9.83, 8.56], [-3.89, 5.94, 10.46], [-1.18, 7.93, 11.47], [5.06, 3.97, 12.5], [-1.64, 5.95, 14.31], [-3.42, 7.93, 15.34], [-1.64, 9.92, 16.37], [-3.87, 5.95, 18.18], [-1.18, 7.93, 19.21], [5.06, 3.97, 20.24], [-1.64, 5.95, 22.05], [-3.42, 7.93, 23.08], [-1.69, 9.95, 24.11], [-3.89, 6.08, 26.01], [-1.24, 8.16, 27.26], [4.67, 4.07, 28.16], [-6.18, 5.84, 6.54], [1.07, 1.9, 7.45], [2.82, 3.88, 8.56], [-8.36, 5.94, 10.46], [-5.65, 7.93, 11.47], [0.59, 3.97, 12.5], [-6.11, 5.95, 14.31], [1.05, 1.98, 15.34], [2.83, 3.97, 16.37], [-8.34, 5.95, 18.18], [-5.65, 7.93, 19.21], [0.59, 3.97, 20.24], [-6.11, 5.95, 22.05], [1.05, 1.98, 23.08], [2.77, 4.0, 24.13], [-8.35, 5.93, 25.79], [-5.78, 7.94, 27.04], [0.34, 3.83, 27.9], [2.75, 5.84, 6.54], [1.07, 7.85, 7.45], [2.82, 9.83, 8.56], [0.57, 5.94, 10.46], [3.28, 7.93, 11.47], [0.59, 9.92, 12.5], [2.83, 5.95, 14.31], [1.05, 7.93, 15.34], [2.83, 9.92, 16.37], [0.59, 5.95, 18.18], [3.28, 7.93, 19.21], [0.59, 9.92, 20.24], [2.83, 5.95, 22.05], [1.05, 7.93, 23.08], [2.85, 9.9, 24.08], [0.45, 6.08, 26.17], [3.1, 8.02, 27.19], [0.53, 10.2, 28.02], [7.22, 5.84, 6.54], [5.54, 7.85, 7.45], [-1.65, 3.88, 8.56], [5.04, 5.94, 10.46], [-1.18, 1.98, 11.47], [-3.87, 3.97, 12.5], [7.29, 5.95, 14.31], [5.52, 7.93, 15.34], [-1.64, 3.97, 16.37], [5.06, 5.95, 18.18], [-1.18, 1.98, 19.21], [-3.87, 3.97, 20.24], [7.29, 5.95, 22.05], [5.52, 7.93, 23.08], [-1.64, 3.96, 24.09], [4.74, 5.96, 26.11], [-1.28, 1.89, 26.76], [-3.75, 3.91, 27.83], [-0.08, 4.26, 49.46], [2.71, 4.81, 49.22], [-1.98, 3.6, 48.91], [1.17, 4.89, 48.54], [0.81, 6.46, 47.95], [-2.08, 4.88, 47.5], [1.1, 4.17, 46.88], [1.86, 2.71, 46.17], [0.83, 5.96, 45.73], [0.66, 1.74, 45.41], [-1.18, 6.05, 45.28], [-1.5, 3.17, 44.44], [1.12, 4.43, 44.27], [3.17, 4.71, 44.01], [-0.14, 3.56, 43.48], [0.53, 2.06, 42.74], [-0.62, 4.43, 42.18], [-1.14, 7.19, 42.0], [2.92, 5.67, 41.17], [-0.65, 5.71, 40.7], [1.38, 5.64, 40.49], [1.8, 2.29, 40.28], [-0.99, 7.38, 39.46], [-0.58, 4.03, 39.25], [1.46, 3.96, 39.04], [-2.11, 4.0, 38.57], [1.95, 2.49, 37.74], [1.43, 5.25, 37.56], [0.27, 7.61, 37.0], [0.95, 6.11, 36.26], [2.11, 1.99, 35.74], [-0.27, 5.19, 35.47], [0.09, 2.04, 35.31], [2.03, 3.6, 34.37], [-2.06, 3.39, 34.26], [0.0, 3.73, 34.01], [-1.08, 7.07, 33.55], [-0.27, 5.63, 32.85], [3.04, 4.74, 32.14], [0.09, 3.32, 31.84], [-0.28, 4.89, 31.23], [0.54, 1.69, 30.88], [-1.83, 4.99, 30.57], [0.97, 5.55, 30.3], [-4.55, 7.23, 49.46], [-1.76, 7.79, 49.22], [-6.44, 6.58, 48.91], [-3.3, 7.87, 48.54], [-3.66, 9.44, 47.95], [2.38, 1.91, 47.5], [-3.37, 7.15, 46.88], [-2.6, 5.68, 46.17], [-3.64, 8.93, 45.73], [-3.81, 4.72, 45.41], [3.28, 3.08, 45.28], [-5.97, 6.15, 44.44], [-3.34, 7.41, 44.27], [-1.29, 7.68, 44.01], [-4.61, 6.54, 43.48], [-3.94, 5.03, 42.74], [-5.09, 7.4, 42.18], [3.33, 4.21, 42.0], [-1.55, 8.64, 41.17], [3.81, 2.74, 40.7], [-3.08, 8.61, 40.49], [-2.67, 5.26, 40.28], [3.48, 4.41, 39.46], [-5.04, 7.01, 39.25], [-3.01, 6.93, 39.04], [-6.58, 6.98, 38.57], [-2.51, 5.46, 37.74], [-3.04, 8.22, 37.56], [4.74, 4.64, 37.0], [-3.51, 9.09, 36.26], [-2.36, 4.96, 35.74], [-4.75, 8.18, 35.47], [-4.38, 5.0, 35.3], [-2.46, 6.59, 34.45], [-6.57, 6.44, 34.29], [-4.48, 6.66, 34.05], [3.46, 3.95, 33.5], [-4.71, 8.4, 32.84], [-1.65, 7.96, 32.29], [-4.52, 6.04, 31.8], [-4.85, 7.61, 31.22], [-3.85, 4.5, 30.79], [2.54, 1.81, 30.56], [-3.63, 8.15, 30.19], [6.62, 5.75, 49.46], [0.48, 0.35, 49.22], [4.72, 5.09, 48.91], [7.87, 6.38, 48.54], [-1.42, 2.0, 47.95], [4.62, 6.37, 47.5], [7.8, 5.66, 46.88], [-0.37, 10.15, 46.17], [-1.4, 1.49, 45.73], [-1.57, 9.18, 45.41], [5.52, 7.54, 45.28], [5.2, 4.66, 44.44], [7.82, 5.92, 44.27], [-7.99, 6.2, 44.01], [6.56, 5.05, 43.48], [-1.7, 9.5, 42.74], [6.08, 5.92, 42.18], [-3.37, 2.72, 42.0], [0.69, 1.2, 41.17], [6.05, 7.2, 40.7], [-0.85, 1.17, 40.49], [-0.44, 9.72, 40.28], [-3.22, 2.92, 39.46], [6.12, 5.52, 39.25], [8.16, 5.44, 39.04], [4.59, 5.49, 38.57], [-0.28, 9.92, 37.74], [-0.8, 0.78, 37.56], [-1.96, 3.15, 37.0], [-1.28, 1.65, 36.26], [-0.13, 9.43, 35.74], [6.39, 6.72, 35.47], [-2.14, 9.47, 35.31], [-0.23, 11.07, 34.47], [4.64, 4.9, 34.32], [6.69, 5.23, 34.16], [-3.19, 2.35, 33.48], [6.42, 6.73, 32.78], [-8.34, 6.27, 32.22], [6.76, 4.72, 30.91], [6.39, 6.34, 30.97], [-1.68, 8.83, 30.57], [4.82, 6.56, 30.34], [-1.32, 1.28, 30.21], [2.15, 8.72, 49.46], [-3.99, 3.32, 49.22], [0.26, 8.06, 48.91], [3.4, 9.35, 48.54], [-5.89, 4.98, 47.95], [0.15, 9.34, 47.5], [3.33, 8.63, 46.88], [4.1, 7.17, 46.17], [-5.87, 4.47, 45.73], [2.89, 6.21, 45.41], [1.05, 10.51, 45.28], [0.73, 7.63, 44.44], [3.36, 8.89, 44.27], [-3.53, 3.22, 44.01], [2.09, 8.03, 43.48], [2.76, 6.52, 42.74], [1.61, 8.89, 42.18], [-7.84, 5.7, 42.0], [-3.78, 4.18, 41.17], [1.58, 10.18, 40.7], [-5.31, 4.15, 40.49], [4.03, 6.75, 40.28], [-7.69, 5.9, 39.46], [1.66, 8.49, 39.25], [3.69, 8.42, 39.04], [0.12, 8.47, 38.57], [4.19, 6.95, 37.74], [-5.27, 3.76, 37.56], [-6.43, 6.13, 37.0], [-5.74, 4.62, 36.26], [4.34, 6.45, 35.74], [1.96, 9.66, 35.47], [2.33, 6.5, 35.31], [4.29, 8.03, 34.35], [0.15, 7.95, 34.33], [2.25, 8.15, 34.05], [-7.78, 5.49, 33.54], [1.87, 9.94, 32.87], [-3.63, 3.11, 32.1], [2.33, 7.6, 31.92], [1.88, 9.12, 31.28], [2.9, 6.1, 30.78], [0.38, 9.03, 30.47], [3.09, 9.78, 30.35]], "relaxed_positions_A": [[-1.72, 5.84, 6.54], [-3.4, 7.85, 7.45], [-1.65, 9.83, 8.56], [-3.89, 5.94, 10.46], [-1.18, 7.93, 11.47], [5.06, 3.97, 12.5], [-1.64, 5.95, 14.31], [-3.42, 7.93, 15.34], [-1.64, 9.92, 16.37], [-3.87, 5.95, 18.18], [-1.18, 7.93, 19.21], [5.06, 3.97, 20.24], [-1.64, 5.95, 22.05], [-3.42, 7.93, 23.08], [-1.67, 9.94, 24.1], [-3.87, 6.04, 25.95], [-1.21, 8.1, 27.18], [4.73, 4.05, 28.09], [-6.18, 5.84, 6.54], [1.07, 1.9, 7.45], [2.82, 3.88, 8.56], [-8.36, 5.94, 10.46], [-5.65, 7.93, 11.47], [0.59, 3.97, 12.5], [-6.11, 5.95, 14.31], [1.05, 1.98, 15.34], [2.83, 3.97, 16.37], [-8.34, 5.95, 18.18], [-5.65, 7.93, 19.21], [0.59, 3.97, 20.24], [-6.11, 5.95, 22.05], [1.05, 1.98, 23.08], [2.79, 3.99, 24.12], [-8.31, 5.92, 25.75], [-5.74, 7.92, 26.97], [0.4, 3.85, 27.85], [2.75, 5.84, 6.54], [1.07, 7.85, 7.45], [2.82, 9.83, 8.56], [0.57, 5.94, 10.46], [3.28, 7.93, 11.47], [0.59, 9.92, 12.5], [2.83, 5.95, 14.31], [1.05, 7.93, 15.34], [2.83, 9.92, 16.37], [0.59, 5.95, 18.18], [3.28, 7.93, 19.21], [0.59, 9.92, 20.24], [2.83, 5.95, 22.05], [1.05, 7.93, 23.08], [2.85, 9.9, 24.07], [0.52, 6.04, 26.09], [3.17, 8.0, 27.12], [0.52, 10.16, 27.95], [7.22, 5.84, 6.54], [5.54, 7.85, 7.45], [-1.65, 3.88, 8.56], [5.04, 5.94, 10.46], [-1.18, 1.98, 11.47], [-3.87, 3.97, 12.5], [7.29, 5.95, 14.31], [5.52, 7.93, 15.34], [-1.64, 3.97, 16.37], [5.06, 5.95, 18.18], [-1.18, 1.98, 19.21], [-3.87, 3.97, 20.24], [7.29, 5.95, 22.05], [5.52, 7.93, 23.08], [-1.64, 3.97, 24.08], [4.84, 5.96, 26.05], [-1.23, 1.88, 26.74], [-3.73, 3.92, 27.81], [-0.07, 4.25, 49.45], [2.72, 4.8, 49.21], [-1.97, 3.59, 48.9], [1.18, 4.88, 48.53], [0.82, 6.45, 47.94], [-2.07, 4.87, 47.49], [1.11, 4.16, 46.87], [1.88, 2.69, 46.17], [0.84, 5.94, 45.73], [0.67, 1.73, 45.41], [-1.17, 6.04, 45.27], [-1.49, 3.16, 44.43], [1.13, 4.42, 44.26], [3.18, 4.7, 44.0], [-0.13, 3.55, 43.48], [0.54, 2.04, 42.73], [-0.61, 4.42, 42.17], [-1.13, 7.17, 41.99], [2.93, 5.65, 41.17], [-0.64, 5.7, 40.69], [1.4, 5.62, 40.48], [1.81, 2.27, 40.28], [-0.98, 7.37, 39.45], [-0.57, 4.02, 39.24], [1.47, 3.94, 39.03], [-2.1, 3.99, 38.56], [1.96, 2.47, 37.73], [1.44, 5.23, 37.56], [0.28, 7.6, 36.99], [0.97, 6.1, 36.25], [2.12, 1.98, 35.73], [-0.26, 5.18, 35.47], [0.1, 2.04, 35.31], [2.03, 3.59, 34.37], [-2.05, 3.38, 34.28], [0.0, 3.72, 33.98], [-1.09, 7.06, 33.56], [-0.32, 5.63, 32.85], [3.03, 4.75, 32.14], [0.09, 3.32, 31.84], [-0.29, 4.88, 31.21], [0.54, 1.69, 30.85], [-1.84, 4.99, 30.56], [0.95, 5.58, 30.32], [-4.54, 7.22, 49.45], [-1.75, 7.77, 49.21], [-6.43, 6.56, 48.9], [-3.29, 7.85, 48.53], [-3.65, 9.43, 47.94], [2.39, 1.89, 47.49], [-3.36, 7.13, 46.87], [-2.59, 5.67, 46.17], [-3.63, 8.92, 45.73], [-3.8, 4.71, 45.41], [3.29, 3.06, 45.27], [-5.96, 6.13, 44.43], [-3.33, 7.39, 44.26], [-1.28, 7.67, 44.0], [-4.6, 6.53, 43.48], [-3.93, 5.02, 42.73], [-5.08, 7.39, 42.17], [3.34, 4.2, 41.99], [-1.54, 8.63, 41.17], [3.82, 2.73, 40.69], [-3.07, 8.6, 40.48], [-2.66, 5.25, 40.28], [3.49, 4.4, 39.45], [-5.03, 6.99, 39.24], [-3.0, 6.92, 39.03], [-6.57, 6.97, 38.56], [-2.5, 5.45, 37.73], [-3.03, 8.21, 37.56], [4.75, 4.63, 36.99], [-3.5, 9.07, 36.25], [-2.35, 4.95, 35.73], [-4.74, 8.18, 35.47], [-4.37, 4.99, 35.3], [-2.46, 6.59, 34.48], [-6.56, 6.43, 34.3], [-4.47, 6.64, 34.02], [3.46, 3.95, 33.5], [-4.72, 8.41, 32.83], [-1.66, 7.97, 32.32], [-4.51, 6.04, 31.86], [-4.84, 7.6, 31.23], [-3.88, 4.51, 30.77], [2.55, 1.78, 30.56], [-3.6, 8.1, 30.2], [6.63, 5.73, 49.45], [0.49, 0.34, 49.21], [4.73, 5.08, 48.9], [7.88, 6.37, 48.53], [-1.41, 1.99, 47.94], [4.63, 6.36, 47.49], [7.81, 5.65, 46.87], [-0.36, 10.13, 46.17], [-1.39, 1.48, 45.73], [-1.56, 9.17, 45.41], [5.53, 7.53, 45.27], [5.21, 4.65, 44.43], [7.83, 5.91, 44.26], [-7.98, 6.18, 44.0], [6.57, 5.04, 43.48], [-1.69, 9.48, 42.73], [6.09, 5.9, 42.17], [-3.36, 2.71, 41.99], [0.7, 1.19, 41.17], [6.06, 7.19, 40.69], [-0.84, 1.16, 40.48], [-0.43, 9.71, 40.28], [-3.21, 2.91, 39.45], [6.13, 5.51, 39.24], [8.17, 5.43, 39.03], [4.6, 5.48, 38.56], [-0.27, 9.91, 37.73], [-0.79, 0.77, 37.56], [-1.95, 3.14, 36.99], [-1.27, 1.63, 36.25], [-0.12, 9.41, 35.73], [6.4, 6.71, 35.48], [-2.13, 9.46, 35.31], [-0.24, 11.06, 34.49], [4.64, 4.9, 34.32], [6.69, 5.22, 34.14], [-3.2, 2.36, 33.48], [6.42, 6.76, 32.8], [-8.35, 6.3, 32.24], [6.74, 4.7, 31.03], [6.38, 6.34, 31.0], [-1.68, 8.83, 30.59], [4.83, 6.55, 30.36], [-1.33, 1.25, 30.22], [2.16, 8.71, 49.45], [-3.98, 3.31, 49.21], [0.27, 8.05, 48.9], [3.41, 9.34, 48.53], [-5.88, 4.96, 47.94], [0.16, 9.33, 47.49], [3.34, 8.62, 46.87], [4.11, 7.16, 46.17], [-5.86, 4.46, 45.73], [2.9, 6.19, 45.41], [1.06, 10.5, 45.27], [0.74, 7.62, 44.43], [3.37, 8.88, 44.26], [-3.52, 3.21, 44.0], [2.1, 8.01, 43.48], [2.77, 6.51, 42.73], [1.62, 8.88, 42.17], [-7.83, 5.69, 41.99], [-3.77, 4.17, 41.17], [1.59, 10.16, 40.69], [-5.3, 4.14, 40.48], [4.04, 6.74, 40.28], [-7.68, 5.88, 39.45], [1.67, 8.48, 39.24], [3.7, 8.41, 39.03], [0.13, 8.45, 38.56], [4.2, 6.94, 37.73], [-5.26, 3.75, 37.56], [-6.42, 6.11, 36.99], [-5.73, 4.61, 36.25], [4.35, 6.44, 35.73], [1.97, 9.65, 35.47], [2.34, 6.49, 35.31], [4.29, 8.03, 34.37], [0.16, 7.93, 34.35], [2.25, 8.14, 34.03], [-7.79, 5.5, 33.55], [1.84, 9.95, 32.88], [-3.64, 3.14, 32.11], [2.35, 7.61, 31.95], [1.88, 9.12, 31.29], [2.9, 6.12, 30.78], [0.37, 9.01, 30.51], [3.07, 9.8, 30.35]], "largest_force_eV_per_A": 0.018}, "run_times": ["structure search with the learned potential PET-MAD and D3 (248 atoms): 673 s on 16 vCPUs (AMD EPYC).", "r²SCAN+rVV10 potentials and edges of a bulk crystal in our DFT code, 2 runs (3 to 22 atoms): 4 to 8 s each on 16 vCPUs (AMD EPYC).", "HSE06 band edges of a bulk crystal in our DFT code, 2 runs (3 to 22 atoms): 7 to 21 s each on 16 vCPUs (AMD EPYC, Intel Xeon).", "r²SCAN+rVV10 relaxation of a slab in our DFT code, 3 runs (72 to 248 atoms): 66 to 1,516 s each on 16 vCPUs (AMD EPYC).", "r²SCAN+rVV10 single point of a slab in our DFT code, 3 runs (72 to 248 atoms): 49 to 406 s each on 16 vCPUs (AMD EPYC, Intel Xeon)."]}